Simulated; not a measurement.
{"series": "Pairs of a vacancy of O with a defect on a site of Ge in quartz-type GeO2, at the charge 0", "what_changes": "the partner", "about": "These values are gathered from the members' own records, and the series may have further members that aren't given here. A pair of members is compared in the methods that have both. The methods disagree on it if two put it in opposite orders, each by more than any stated margin, and it's otherwise too close to tell if one is within that margin. Signs are counted likewise. A percentage is null where the mean size is within the margin. Agreement between methods doesn't show that they're right.", "quantities": [{"quantity": "the relaxation volume, in Å³", "methods_and_checks": ["Plane-wave PAW DFT, from supercells' stresses, with each method on its own lattice. Against measurements, and as a share of their mean size, HSE06 missed the volumes of 12 dopants in Si, Ge, GaAs and diamond by 20% on average, the pressure shifts of 16 levels in Si, Ge, GaAs and InP by 19%, and the traceless dipoles of 6 defects in Si and diamond by 26%, with every clear sign right. Most of those levels' shifts are largely the band's own. No other host was checked, and so no oxide or nitride."], "members": [{"member": "Al on a site of Ge", "HSE06": 3.3, "DD-r²SCAN": 2.1, "r²SCAN": 2.2}, {"member": "Hf on a site of Ge", "note": "In the search this pair lay above its separated parts at every Fermi level, so it isn't bound, and would last only while they can't move.", "HSE06": 8.9, "DD-r²SCAN": 7.3, "r²SCAN": 5.0}], "agreement": {"margin": 0.7, "all methods": {"on_each_member's_sign": {"agree": 2, "disagree": 0}, "on_each_pair's_order": {"agree": 1, "disagree": 0}}, "DD-r²SCAN against HSE06": {"on_each_member's_sign": {"agree": 2, "disagree": 0}, "on_each_pair's_order": {"agree": 1, "disagree": 0}, "mean_difference": -1.4, "mean_absolute_difference_as_percent_of_the_mean_size": 23.0, "mean_absolute_difference_in_changes_between_members_as_percent_of_their_mean_size": 7.1}, "r²SCAN against HSE06": {"on_each_member's_sign": {"agree": 2, "disagree": 0}, "on_each_pair's_order": {"agree": 1, "disagree": 0}, "mean_difference": -2.5, "mean_absolute_difference_as_percent_of_the_mean_size": 41.0, "mean_absolute_difference_in_changes_between_members_as_percent_of_their_mean_size": 50.0}}}]}